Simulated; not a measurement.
{"property": "ideal shear strength", "host": "Ni3Al", "host_structure": "L1₂", "load": "shear on (1 1 1) along [1 1 -2]", "series": ["Ideal strengths of L1₂ Ni3Al", "The ideal strength of L1₂ crystals in shear on (1 1 1) along [1 1 -2]"], "definition": "The crystal's (1 1 1) planes, whose normal is z, are sheared evenly towards [1 1 -2], which is x, with its atoms and the other five stresses relaxed. The ideal strength is the first peak of the true stress against the engineering strain, along a path that keeps the cell's periodicity and the symmetry that the load leaves. It is an upper bound for a crystal with no defects, and real ones usually fail far below it.", "method": "PBEsol, r²SCAN and RPBE each relaxed the crystal and followed its own path, in VASP 6.6.1 (a patched build), in a cell of 4 atoms with 3,456 k-points and Methfessel–Paxton smearing of 0.2 eV. All values are from plane waves to 600 eV and the PAW datasets Ni_sv_GW and Al. Stresses were corrected for the basis's Pulay stress. An optimiser of ours relaxed whatever the load's symmetry leaves free, until what was left should change the stress by about 1% or 0.02 GPa, though a point, even the peak, can be some 6% high where the crystal is about to give way. The highest point was then nudged, within that symmetry, and relaxed again more tightly. A fall of under 2% or 0.12 GPa isn't counted as a peak. The peak is the highest calculated point, so its strain can be off by half a step, and its stress can be about 2% low. The runs had collinear spin, from a ferromagnetic start. PBEsol's path was tested near its highest stress, and further back if it was unstable there. The test took the phonons by finite displacements (Phonopy), at the 2 wavevectors of a supercell of 8 atoms with 729 k-points, and long waves in every direction from the elastic constants under that stress. It misses instabilities at other wavevectors, and any that has healed by that strain. Wavevectors are in the conventional cell's reciprocal vectors. There is no spin–orbit coupling, zero-point motion or temperature.", "known_errors": "On the cases calculated so far, the main method missed its check against published measurements, most of them taken from abstracts or at second hand: a crystal's lowest limit in shear differed from the stress at an indenter's first pop-in by 38% (1.9 GPa) at the median of 22 crystals, and was the higher in 12, and the order was right in 83% of the pairs whose measurements differ by over 30%. In a sample of cases, a finer k-mesh with less smearing moved most peaks by under 1%, but several metals' by up to 7%. Where a curve pauses, the mesh can also decide whether that pause counts as the first peak, and so change the value severalfold. Single points in a second code, our DFT code, on the same structures gave most peak stresses within 2%, and all over 1 GPa within 6%. A metal's first slope is less certain than its peak. r²SCAN overstates ferromagnetic metals' moments, so PBEsol is the main method here.", "peak_stress_GPa": {"PBEsol": 4.24, "r2SCAN": 5.62, "RPBE": 4.04}, "agreement": "The methods span 1.58 GPa, or 34% of their mean size.", "strain_at_the_peak_percent": {"PBEsol": 17.5, "r2SCAN": 15.2, "RPBE": 14.0}, "how_the_path_ends": {"PBEsol, r2SCAN and RPBE": "The stress passes through a smooth peak."}, "earlier_instability": "In PBEsol the path becomes unstable at about 13.5% strain and 4.13 GPa, which is 97% of its highest stress, by a soft phonon at q = (0.5, 0.5, 0.5). Beyond that the crystal would leave this path. It may fail there, or turn into a less symmetric form that carries more, which wasn't followed.", "peak_stress_over_modulus_under_this_load_PBEsol": 0.064, "unstrained_crystal": {"space_group": "Pm-3m (221)", "conventional_cell_to_which_the_indices_refer": {"PBEsol": {"a_ang": 3.522}, "r2SCAN": {"a_ang": 3.524}, "RPBE": {"a_ang": 3.598}}, "modulus_under_this_load_from_the_elastic_constants_PBEsol_GPa": 67, "the_same_from_a_parabola_through_the_path's_first_three_points_PBEsol_GPa": 67, "structure_PBEsol": {"cell_ang": [[1.438, -2.49, 2.033], [1.438, 2.49, 2.033], [-2.875, 0.0, 2.033]], "atoms_ang": ["Ni -0.719 1.245 2.033", "Ni -0.719 -1.245 2.033", "Ni 1.438 0.000 2.033", "Al 0.000 0.000 0.000"]}}, "path_PBEsol": {"columns": ["strain_percent", "stress_GPa", "energy_meV_per_atom", "volume_change_percent", "strain_along_z_percent", "the_Ni–Al_bond_that_stretches_most_ang", "moment_muB_per_cell"], "rows": ["0.0 | 0.0 | 0.0 | 0.0 | 0.0 | 2.49 | 0.72", "1.4 | 0.89 | 0.4 | 0.0 | 0.0 | 2.504 | 0.72", "3.5 | 2.05 | 2.6 | 0.0 | 0.0 | 2.526 | 0.7", "7.0 | 3.4 | 9.3 | 0.1 | 0.1 | 2.563 | 0.63", "10.5 | 4.05 | 18.4 | 0.1 | 0.2 | 2.601 | 0.48", "14.0 | 4.14 | 28.5 | 0.1 | 0.2 | 2.638 | 0", "17.5 | 4.24 | 38.9 | 0.2 | 0.2 | 2.678 | 0", "21.0 | 4.18 | 49.3 | 0.3 | 0.2 | 2.719 | 0", "24.5 | 3.86 | 59.2 | 0.4 | 0.2 | 2.761 | 0"]}, "tests_of_stability_PBEsol": {"columns": ["strain_percent", "lowest_phonon", "stiffness_of_the_softest_long_wave_GPa"], "rows": ["7.0 | 2.98 THz at q = (0.5, 0.5, 0.5) | 32.9", "10.5 | 2.01 THz at q = (0.5, 0.5, 0.5) | 21.0", "14.0 | 0.80i THz at q = (0.5, 0.5, 0.5) | 14.2"]}, "path_r2SCAN_strain_percent_and_stress_GPa": "0.0 0.0; 1.4 0.89; 3.5 2.11; 7.0 3.99; 10.5 5.12; 12.2 5.42; 14.0 5.58; 15.2 5.62; 17.5 5.5; 21.0 4.92", "path_RPBE_strain_percent_and_stress_GPa": "0.0 0.0; 1.4 0.79; 3.5 1.83; 7.0 3.13; 10.5 3.84; 12.2 4.0; 14.0 4.04; 15.8 3.95; 17.5 3.76", "at_the_highest_stress_PBEsol": {"space_group": "C2/m (12)", "stresses_xx_yy_zz_yz_xz_xy_GPa_tension_positive": [0.0, 0.0, 0.0, 0.0, 4.24, 0.0], "bonds_in_the_cell_with_their_lengths_unstrained_and_here_ang": ["2 Ni–Ni: 2.49 to 2.68", "2 Ni–Al: 2.49 to 2.68", "2 Ni–Ni: 2.49 to 2.59", "2 Ni–Al: 2.49 to 2.59", "8 Ni–Ni: 2.49 to 2.44", "8 Ni–Al: 2.49 to 2.44"], "structure": {"cell_ang": [[1.738, -2.59, 2.037], [1.738, 2.59, 2.037], [-2.408, 0.0, 2.037]], "atoms_ang": ["Ni -0.335 1.295 2.037", "Ni -0.335 -1.295 2.037", "Ni 1.738 0.000 2.037", "Al 0.000 0.000 0.000"]}}, "run_times": ["PBEsol relaxation of the crystal, in VASP (4 atoms): 224 s on 16 vCPUs (AMD EPYC).", "PBEsol relaxations along the path, in VASP, 5 runs (4 atoms): 1,387 to 1,854 s each on 16 vCPUs (AMD EPYC, Intel Xeon).", "PBEsol phonons and stiffness of the unstrained crystal, in VASP (32 atoms): 4,349 s on 32 vCPUs (Intel Xeon).", "PBEsol phonons and stiffness of the strained crystal, in VASP, 3 runs (8 atoms): 4,705 to 9,591 s each on 32 vCPUs (Intel Xeon).", "r²SCAN relaxation of the crystal, in VASP (4 atoms): 189 s on 16 vCPUs (Intel Xeon).", "r²SCAN relaxations along the path, in VASP, 9 runs (4 atoms): 1,207 to 3,726 s each on 16 vCPUs (AMD EPYC).", "RPBE relaxation of the crystal, in VASP (4 atoms): 126 s on 16 vCPUs (AMD EPYC).", "RPBE relaxations along the path, in VASP, 4 runs (4 atoms): 1,237 to 2,684 s each on 16 vCPUs (AMD EPYC, Intel Xeon)."]}